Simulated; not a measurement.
{"property": "nucleation of a metal on a surface: a small cluster, flat against heaped", "metal": "Mn", "atoms": 3, "substrate": "bare RuO₂(110)", "series": ["Mn clusters on bare RuO₂(110), by the number of atoms", "Clusters of 3 atoms on bare RuO₂(110), by the metal", "Clusters of 3 Mn atoms, by the substrate"], "slab": "The slab was cut from the bulk crystal, with 3 trilayers. The lowest is held at the bulk's places. Its cell has 108 atoms. This slab's lowest state is magnetic in r²SCAN+rVV10, and more weakly so in RPBE, which wasn't checked against a measurement.", "method": "Plane-wave PAW DFT, with a dipole correction, a 3×3 k-mesh and 0.15 eV of Gaussian smearing, from which the energies are extrapolated to none. PBEsol (cutoff 510 eV) chose the structures. r²SCAN+rVV10 (570 eV) and RPBE (510 eV) relaxed those again wherever they give a value, with no wider search. All are on r²SCAN+rVV10's lattice. In the DFT code each final energy had a search for lower electronic states with collinear spins, which doesn't try every magnetic order. There is no spin–orbit, zero-point or thermal term, and no vibrations were calculated. The free atom is in each method's lowest state, which needn't be the real atom's.", "search": "The learned potentials PET-MAD-S v1.6.0 and PET-OMat-S v1.0.0 (with D3) and a third one relaxed 370 random, grown and altered starts, and any that split or came within 4.3 Å of its periodic image was dropped. PBEsol at 450 eV on a 2×2 k-mesh shifted off Γ began to relax 13 of their low structures, and went on with 7, of which 5 had the full settings. A potential also chose some of the relaxations' steps, but every structure here ends on DFT's own forces (at most 0.06 eV/Å, or 0.08 in the other relaxed methods).", "definitions": "A cluster is heaped if an atom sits on top of others, or stands over 1.2 Å above one and clearly further from the slab, so an upright one counts. Any other is called flat, and can be tilted, puckered or even three-dimensional. Either may be a saddle. One under which a bond of the slab has parted counts apart, as reacted. Reactions, alloying and defects weren't searched for. But for their difference, the energies are of the lower of flat and heaped, and a positive binding is a gain.", "known_errors": "This method missed our own marks against measurements. In r²SCAN+rVV10, dimers' binding on metals had a median error of 47% (0.09 eV; always guessing the measured median gives 34%), too strong in 6 of 14, with the right sign in 10 of 11 changes over 0.1 eV. Lone atoms' binding, nearly all on metals, had a median error of 26% (0.53 eV; always guessing the measured median gives 15%), too strong in 21 of 26, with the right sign in 48 of 62 changes over 0.1 eV. Whether the flat cluster of six is the lower gave the observed wetting in 50 of 59 pairs, and wrongly said 'wets' in 9 and 'does not wet' in 0, while guessing that metals alone are wetted gets 50. No nitride, silica or passivated face was among these. A search of twice the effort from another seed, on 25 random pairs of this sort, ended over 0.1 eV lower for 8 of 129 structures and as much higher for 1 (by at most 1.2 eV, or 11% of that one's binding against free atoms). It found 6 forms that the first hadn't, and missed 3. With a denser mesh (and a metal one layer thicker) or a wider sheet, the binding per atom of 12 clusters of four against free atoms moved by at most 0.09 eV (2%). Heaped less flat moved by at most 0.11 eV (10% of its mean size), but for one case whose new search missed the lowest heap, by 2.0 eV.", "doubts": ["Some of these results are doubtful; see the notes after them."], "energies_eV": {"binding per atom, against lone adatoms": {"PBEsol": 0.13, "r²SCAN+rVV10": -0.06, "RPBE": -0.12}, "binding of the last atom, against a lone adatom": {"PBEsol": 0.16, "RPBE": -0.02}, "binding per atom, against free atoms": {"PBEsol": 4.09, "r²SCAN+rVV10": 3.85, "RPBE": 3.03}}, "agreement_on_the_sign": {"binding per atom, against lone adatoms": "the methods disagree"}, "changes_of_form": ["The methods' values for the heaped cluster are of unlike magnetic states, whose atoms' moments sum to 1.2 μB in PBEsol, 4.5 μB in r²SCAN+rVV10 and 1.5 μB in RPBE."], "reacted_over_the_lowest_intact_in_PBEsol_eV": -0.73, "structures_in_PBEsol": {"surface_cell_ang": [[11.25, 0.0], [-4.16, 10.45]], "flat": {"shape": "planar", "raised_atoms": 0, "distances_between_neighbours_ang": [2.49, 2.95, 3.07], "each_atom's_nearest_in_the_slab_ang": ["O 1.85, O 2.10", "O 1.93, O 1.99", "O 1.84, O 1.85"], "heights_over_the_clean_slab's_highest_atom_but_H_ang": [0.7, 0.59, 0.44], "largest_move_of_a_slab_atom_but_H_ang": 0.3, "bader_charge_e": 2.54, "atoms'_Hirshfeld_moments_muB": [3.8, -3.9, -3.1], "moment_of_the_cell_muB": -0.1, "work_function_eV": 4.58, "binding_within_the_cluster_lifted_off_and_frozen_eV": 2.41, "binding_of_that_frozen_cluster_to_the_slab_eV": 9.86, "distance_to_its_periodic_image_ang": 8.7, "atoms_from_its_middle_ang": ["Mn -1.58 -0.01 0.12", "Mn 1.12 1.44 0.01", "Mn 0.46 -1.43 -0.13"], "nearest_slab_atoms_ang": ["O 0.38 -3.25 -0.38", "O 0.07 -0.92 -1.87", "O -2.34 -1.62 -0.40", "O 1.14 3.32 -0.41", "O 1.48 1.11 -1.92", "O -2.53 0.86 -1.54", "Ru -0.52 1.00 -1.79", "Ru 2.11 -0.80 -1.85", "Ru -1.08 -2.56 -1.73", "O 3.66 1.72 -0.50", "Ru 2.57 2.75 -1.74", "Ru -3.67 -0.80 -1.68", "O 2.68 -2.67 -1.71", "O -1.19 2.84 -1.72"]}, "heaped": {"shape": "planar", "raised_atoms": 1, "distances_between_neighbours_ang": [2.21, 2.34, 2.44], "each_atom's_nearest_in_the_slab_ang": ["O 1.94, O 1.98", "O 1.80, O 1.80", "O 3.59"], "heights_over_the_clean_slab's_highest_atom_but_H_ang": [0.35, 1.03, 2.5], "largest_move_of_a_slab_atom_but_H_ang": 0.21, "bader_charge_e": 1.6, "atoms'_Hirshfeld_moments_muB": [2.4, 2.5, -3.7], "moment_of_the_cell_muB": 6.0, "work_function_eV": 4.17, "binding_within_the_cluster_lifted_off_and_frozen_eV": 2.67, "binding_of_that_frozen_cluster_to_the_slab_eV": 6.82, "distance_to_its_periodic_image_ang": 10.1, "atoms_from_its_middle_ang": ["Mn -0.53 -0.79 -0.94", "Mn 0.78 1.15 -0.26", "Mn -0.25 -0.36 1.21"], "nearest_slab_atoms_ang": ["O -0.21 2.40 -1.10", "O 2.31 0.69 -1.10", "O 0.02 0.02 -2.61", "O -1.33 -1.97 -2.32", "Ru 1.13 1.66 -2.49", "Ru -2.05 -0.04 -2.59", "Ru 0.72 -1.93 -2.59", "O 2.21 3.26 -2.43"]}, "reacted": {"shape": "planar", "distances_between_neighbours_ang": [2.44, 2.97], "each_atom's_nearest_in_the_slab_ang": ["O 1.79, O 1.82, O 1.83", "O 1.88, O 1.99, O 2.14", "O 1.74, O 1.92"], "heights_over_the_clean_slab's_highest_atom_but_H_ang": [0.45, 0.5, 0.48], "slab_bonds_parted": {"O–Ru": 2}, "largest_move_of_a_slab_atom_but_H_ang": 2.54, "bader_charge_e": 3.2, "atoms'_Hirshfeld_moments_muB": [2.2, -3.7, -2.6], "moment_of_the_cell_muB": 0.1, "work_function_eV": 4.91, "distance_to_its_periodic_image_ang": 7.8, "atoms_from_its_middle_ang": ["Mn -0.23 1.27 -0.03", "Mn -1.67 -1.32 0.02", "Mn 1.90 0.06 0.01"], "nearest_slab_atoms_ang": ["O 0.84 0.61 1.27", "O -0.34 3.05 -0.35", "O -0.07 0.89 -1.81", "O -1.41 -1.16 -1.83", "O 2.59 -0.89 -1.51", "O -3.58 -1.73 -0.37", "O -1.11 -3.36 -0.37", "Ru 0.56 -1.02 -1.71", "Ru -2.51 -2.84 -1.69", "Ru 3.64 0.80 -1.57", "Ru 1.17 2.46 -1.68", "Ru -2.08 0.76 -1.74", "O 4.93 -0.12 -0.48", "O -2.66 2.62 -1.61", "O 2.42 1.62 -2.88", "O 1.23 -2.87 -1.59"]}}, "lone_adatom": {"binding_against_the_free_atom_eV": {"PBEsol": 3.97, "r²SCAN+rVV10": 3.91, "RPBE": 3.15}, "in_PBEsol": {"each_atom's_nearest_in_the_slab_ang": ["O 1.84, O 1.84"], "heights_over_the_clean_slab's_highest_atom_but_H_ang": [1.19], "largest_move_of_a_slab_atom_but_H_ang": 0.2, "bader_charge_e": 1.1, "atoms'_Hirshfeld_moments_muB": [-4.3], "moment_of_the_cell_muB": 1.2, "work_function_eV": 4.57}}, "free_atom's_unpaired_electrons": {"PBEsol": 5.0, "r²SCAN+rVV10": 5.0, "RPBE": 5.0}, "clean_slab_in_PBEsol": {"work_function_eV": 5.39}, "other_runs": "Those of the lone adatom, the clean slab and the other references are in this pair's record of two atoms, and each smaller cluster's in its own.", "notes_on_the_results": {"doubts": ["With 3 Mn, a heaped structure that was about 1.5 eV lower on the rough settings didn't keep that form as it was relaxed further. So the heaped one that is left lies high, and the energies that would rest on it are left out.", "With 3 Mn a reacted structure lies lower in PBEsol, so the intact ones that the energies use are only metastable.", "The clean slab is magnetic in PBEsol, r²SCAN+rVV10 and RPBE, which may be an artefact, and the energies there include whatever of that magnetism the metal quenches."]}, "run_times": ["relaxations with a learned potential, and not DFT, 3 runs (111 atoms): 2 to 22 s each on one shared H100.", "search for a cluster's structures on the learned potential PET-MAD-S v1.6.0 (111 atoms): 1,234 s on 8 vCPUs (AMD EPYC).", "search for a cluster's structures on the learned potential PET-OMat-S v1.0.0 (111 atoms): 677 s on 8 vCPUs (AMD EPYC).", "PBEsol points of a first look at a cluster, in the DFT code, 3 runs (111 atoms): 19 to 24 s each on one H100.", "PBEsol points of a first look at a cluster (first steps chosen on PET-MAD-S v1.6.0, corrected to them), in the DFT code, 6 runs (111 atoms): 32 to 44 s each on one H100.", "PBEsol points of a first look at a cluster (first steps chosen on PET-OMat-S v1.0.0, corrected to them), in the DFT code, 4 runs (111 atoms): 30 to 40 s each on one H100.", "PBEsol points that relax a cluster (first steps chosen on PET-MAD-S v1.6.0, corrected to them), in the DFT code, 5 runs (111 atoms): 43 to 96 s each on one H100.", "PBEsol points that relax a cluster (first steps chosen on PET-OMat-S v1.0.0, corrected to them), in the DFT code (111 atoms): 36 s on one H100.", "PBEsol points that relax a cluster, in the DFT code (111 atoms): 53 s on one H100.", "PBEsol points that relax a cluster, with the search for lower states (first steps chosen on PET-MAD-S v1.6.0, corrected to them), in the DFT code, 4 runs (111 atoms): 54 to 126 s each on one H100.", "PBEsol points that relax a cluster, with the search for lower states, in the DFT code (111 atoms): 124 s on one H100.", "r²SCAN+rVV10 points that relax a cluster, with the search for lower states (first steps chosen on PET-MAD-S v1.6.0, corrected to them), in the DFT code, 2 runs (111 atoms): 104 to 178 s each on one H100.", "RPBE points that relax a cluster, with the search for lower states (first steps chosen on PET-MAD-S v1.6.0, corrected to them), in the DFT code, 2 runs (111 atoms): 91 to 110 s each on one H100.", "PBEsol single points of a cluster lifted off its slab, with the search for lower states, in the DFT code, 2 runs (3 atoms): 11 to 31 s each on one H100.", "r²SCAN+rVV10 points that relax a cluster, with the search for lower states, in the DFT code (111 atoms): 100 s on one H100."]}